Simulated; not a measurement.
{"series": "Single impacts of an atom at 25 eV on Si(100)-(2×1), with one Br on each dimer atom, along the normal, aimed at point 1 of an evenly scattered sequence", "what_changes": "the projectile", "about": "These values are gathered from the members' own records, and the series may have further members that aren't given here. A pair of members is compared in the methods that have both. The methods disagree on it if two put it in opposite orders, each by more than any stated margin, and it's otherwise too close to tell if one is within that margin. Signs are counted likewise. A percentage is null where the mean size is within the margin. Agreement between methods doesn't show that they're right.", "quantities": [{"quantity": "the share of its energy that the projectile takes away, in %", "methods_and_checks": ["Each value is from one trajectory of a neutral atom into a slab at rest, by Born–Oppenheimer dynamics in VASP in the functional that is named. It hasn't been checked against measurements. The periodic cells are small, which can change what leaves and the damage. Such cells were tested against much larger ones with Ar, on a learned potential. Where either cell lost an atom off its top, both lost as many in about 70%. The counts of broken bonds differed by 28% of their mean. Bonds are judged by distance."], "members": [{"member": "H", "note": "In r²SCAN: The H goes right through the slab, and keeps 24.49 eV (98.0% of its energy). Nothing else leaves within 100 fs. No bond is left broken or new. Its own record lists a doubt."}, {"member": "He", "note": "In r²SCAN: The He is reflected, and keeps 4.25 eV (17.0% of its energy). Nothing else leaves within 481 fs. No bond is left broken or new. Its own record lists a doubt.", "r²SCAN": 17.0}, {"member": "F", "note": "In r²SCAN: The F stays, and once relaxed lies 0.6 Å above the host's top, bonded to 1 Si (1.61 Å). Nothing leaves within 582 fs. Once relaxed, atoms of the slab that have moved by over 1 Å: 1 Si and 1 Br (the deepest began level with the host's top). The furthest move is 1.19 Å. Bonds between its remaining atoms that are broken: 1 Si–Si. New ones: none. Its own record lists a doubt.", "r²SCAN": 0.0}, {"member": "Ne", "note": "In r²SCAN: The Ne is reflected, and keeps 5.89 eV (23.5% of its energy). Knocked off the top: Br. Once relaxed, atoms of the slab that have moved by over 1 Å: 1 Si and 1 Br (the deepest began level with the host's top). The furthest move is 2.25 Å. Bonds between its remaining atoms that are broken: 1 Si–Br and 1 Si–Si. New ones: 1 Si–Br and 1 Si–Si (2.24 to 2.41 Å).", "r²SCAN": 23.5}, {"member": "Cl", "note": "In r²SCAN: The Cl stays, and once relaxed lies 1.8 Å above the host's top, bonded to 1 Si (2.06 Å). Knocked off the top: Br. Once relaxed, atoms of the slab that have moved by over 1 Å: 1 Br (it began 2.1 Å above the host's top). The furthest move is 4.05 Å. Bonds between its remaining atoms that are broken: 1 Si–Si and 1 Si–Br. New ones: 2 Si–Br (2.32 to 2.37 Å).", "r²SCAN": 0.0}, {"member": "Ar", "note": "In r²SCAN: The Ar is reflected, and keeps 2.05 eV (8.2% of its energy). Nothing else leaves within 520 fs. Once relaxed, atoms of the slab that have moved by over 1 Å: 3 Br (the deepest began 2.1 Å above the host's top). The furthest move is 4.26 Å. Bonds between its remaining atoms that are broken: 2 Si–Br and 1 Si–Si. New ones: 3 Si–Br (2.30 to 2.36 Å).", "r²SCAN": 8.2}, {"member": "Br", "note": "In r²SCAN: The Br is reflected, and keeps 0.22 eV (0.9% of its energy). Nothing else leaves within 674 fs. No bond is left broken or new. Its own record lists a doubt.", "r²SCAN": 0.9}, {"member": "Kr", "note": "In r²SCAN: The Kr is reflected, and keeps 1.67 eV (6.7% of its energy). Nothing else leaves within 680 fs. No bond is left broken or new. Its own record lists a doubt.", "r²SCAN": 6.7}, {"member": "Xe", "note": "In r²SCAN: The Xe is reflected, and keeps 2.49 eV (10.0% of its energy). Nothing else leaves within 559 fs. Once relaxed, atoms of the slab that have moved by over 1 Å: 1 Br (it began 2.1 Å above the host's top). The furthest move is 4.01 Å. Bonds between its remaining atoms that are broken: 1 Si–Si and 1 Si–Br. New ones: 2 Si–Br (2.31 to 2.36 Å).", "r²SCAN": 10.0}]}, {"quantity": "the projectile's greatest depth beneath the host's highest atom, in Å", "methods_and_checks": ["Each value is from one trajectory of a neutral atom into a slab at rest, by Born–Oppenheimer dynamics in VASP in the functional that is named. It hasn't been checked against measurements."], "members": [{"member": "H", "note": "It goes right through the slab. Its own record lists a doubt."}, {"member": "He", "note": "Its own record lists a doubt.", "r²SCAN": 2.85}, {"member": "F", "note": "Its own record lists a doubt.", "r²SCAN": 0.15}, {"member": "Ne", "r²SCAN": -0.78}, {"member": "Cl", "r²SCAN": -0.64}, {"member": "Ar", "r²SCAN": -2.56}, {"member": "Br", "note": "Its own record lists a doubt.", "r²SCAN": -0.45}, {"member": "Kr", "note": "Its own record lists a doubt.", "r²SCAN": -1.54}, {"member": "Xe", "r²SCAN": -1.02}]}, {"quantity": "the greatest kinetic energy of any of the slab's atoms, in eV", "methods_and_checks": ["Each value is from one trajectory of a neutral atom into a slab at rest, by Born–Oppenheimer dynamics in VASP in the functional that is named. It hasn't been checked against measurements."], "members": [{"member": "H", "note": "Its own record lists a doubt.", "r²SCAN": 0.18}, {"member": "He", "note": "Its own record lists a doubt.", "r²SCAN": 7.06}, {"member": "F", "note": "Its own record lists a doubt.", "r²SCAN": 14.52}, {"member": "Ne", "r²SCAN": 7.82}, {"member": "Cl", "r²SCAN": 10.2}, {"member": "Ar", "r²SCAN": 11.06}, {"member": "Br", "note": "Its own record lists a doubt.", "r²SCAN": 13.55}, {"member": "Kr", "note": "Its own record lists a doubt.", "r²SCAN": 13.57}, {"member": "Xe", "r²SCAN": 13.88}]}, {"quantity": "the potential energy at the step with the greatest force on the projectile, in eV", "methods_and_checks": ["Single points in VASP on structures from one r²SCAN trajectory for each member, counted from the slab at rest and the projectile far away. All the methods share those structures, and what an impact leaves is partly chance, so their agreement doesn't make a jump between members a trend. No such energy has been checked against a measurement."], "members": [{"member": "H", "note": "Its own record lists a doubt.", "r²SCAN": 4.39, "r²SCAN+rVV10": 4.34, "PBEsol": 4.09, "RPBE": 4.52}, {"member": "He", "note": "Its own record lists a doubt.", "r²SCAN": 19.99, "r²SCAN+rVV10": 19.96, "PBEsol": 19.95, "RPBE": 20.61, "HSE06": 20.14}, {"member": "F", "note": "Its own record lists a doubt.", "r²SCAN": 13.04, "r²SCAN+rVV10": 12.93, "PBEsol": 12.36, "RPBE": 13.89}, {"member": "Ne", "r²SCAN": 12.54, "r²SCAN+rVV10": 12.46, "PBEsol": 11.97, "RPBE": 12.76}, {"member": "Cl", "r²SCAN": 10.9, "r²SCAN+rVV10": 10.76, "PBEsol": 10.01, "RPBE": 11.2}, {"member": "Ar", "r²SCAN": 13.16, "r²SCAN+rVV10": 13.03, "PBEsol": 12.3, "RPBE": 13.29}, {"member": "Br", "note": "Its own record lists a doubt.", "r²SCAN": 9.01, "r²SCAN+rVV10": 8.85, "PBEsol": 8.16, "RPBE": 9.38}, {"member": "Kr", "note": "Its own record lists a doubt.", "r²SCAN": 10.75, "r²SCAN+rVV10": 10.6, "PBEsol": 9.97, "RPBE": 10.93}, {"member": "Xe", "r²SCAN": 9.26, "r²SCAN+rVV10": 9.06, "PBEsol": 8.44, "RPBE": 9.46}], "agreement": {"margin": 0.2, "all methods": {"on_each_member's_sign": {"agree": 9, "disagree": 0}, "on_each_pair's_order": {"agree": 33, "disagree": 0, "too_close_to_tell": 3}}, "r²SCAN+rVV10 against r²SCAN": {"on_each_member's_sign": {"agree": 9, "disagree": 0}, "on_each_pair's_order": {"agree": 34, "disagree": 0, "too_close_to_tell": 2}, "mean_difference": -0.117, "mean_absolute_difference_as_percent_of_the_mean_size": 1.0, "mean_absolute_difference_in_changes_between_members_as_percent_of_their_mean_size": 1.4}, "PBEsol against r²SCAN": {"on_each_member's_sign": {"agree": 9, "disagree": 0}, "on_each_pair's_order": {"agree": 34, "disagree": 0, "too_close_to_tell": 2}, "mean_difference": -0.643, "mean_absolute_difference_as_percent_of_the_mean_size": 5.6, "mean_absolute_difference_in_changes_between_members_as_percent_of_their_mean_size": 6.9}, "RPBE against r²SCAN": {"on_each_member's_sign": {"agree": 9, "disagree": 0}, "on_each_pair's_order": {"agree": 33, "disagree": 0, "too_close_to_tell": 3}, "mean_difference": 0.333, "mean_absolute_difference_as_percent_of_the_mean_size": 2.9, "mean_absolute_difference_in_changes_between_members_as_percent_of_their_mean_size": 5.7}}}, {"quantity": "the lasting energy of the relaxed slab and of all that left it, in eV", "methods_and_checks": ["Single points in VASP on structures from one r²SCAN trajectory for each member, counted from the slab at rest and the projectile far away. All the methods share those structures, and what an impact leaves is partly chance, so their agreement doesn't make a jump between members a trend. No such energy has been checked against a measurement. The periodic cells are small, which can change what leaves and the damage. Such cells were tested against much larger ones with Ar, on a learned potential. Where either cell lost an atom off its top, both lost as many in about 70%. The counts of broken bonds differed by 28% of their mean. Bonds are judged by distance."], "members": [{"member": "H", "note": "No bond is left broken or new. Its own record lists a doubt."}, {"member": "He", "note": "No bond is left broken or new. Its own record lists a doubt."}, {"member": "F", "note": "One k-point couples the damage to its periodic images, so each method's value includes +0.07 eV, by which a shifted 2×2 mesh changes r²SCAN's on the same structures. Its own record lists a doubt.", "r²SCAN": -3.22, "r²SCAN+rVV10": -3.33, "PBEsol": -3.55, "RPBE": -2.64}, {"member": "Ne", "note": "One k-point couples the damage to its periodic images, so each method's value includes +0.21 eV, by which a shifted 2×2 mesh changes r²SCAN's on the same structures.", "r²SCAN": 5.16, "r²SCAN+rVV10": 5.26, "PBEsol": 5.06, "RPBE": 4.85}, {"member": "Cl", "note": "One k-point couples the damage to its periodic images, so each method's value includes +0.20 eV, by which a shifted 2×2 mesh changes r²SCAN's on the same structures.", "r²SCAN": 3.1, "r²SCAN+rVV10": 3.04, "PBEsol": 2.54, "RPBE": 3.09}, {"member": "Ar", "note": "One k-point couples the damage to its periodic images, so each method's value includes +0.29 eV, by which a shifted 2×2 mesh changes r²SCAN's on the same structures.", "r²SCAN": 6.41, "r²SCAN+rVV10": 6.26, "PBEsol": 5.62, "RPBE": 6.76}, {"member": "Br", "note": "No bond is left broken or new. Its own record lists a doubt."}, {"member": "Kr", "note": "No bond is left broken or new. Its own record lists a doubt."}, {"member": "Xe", "note": "One k-point couples the damage to its periodic images, so each method's value includes +0.21 eV, by which a shifted 2×2 mesh changes r²SCAN's on the same structures.", "r²SCAN": 3.61, "r²SCAN+rVV10": 3.54, "PBEsol": 3.05, "RPBE": 3.65}], "agreement": {"margin": 0.3, "all methods": {"on_each_member's_sign": {"agree": 5, "disagree": 0}, "on_each_pair's_order": {"agree": 10, "disagree": 0}}, "r²SCAN+rVV10 against r²SCAN": {"on_each_member's_sign": {"agree": 5, "disagree": 0}, "on_each_pair's_order": {"agree": 10, "disagree": 0}, "mean_difference": -0.058, "mean_absolute_difference_as_percent_of_the_mean_size": 2.3, "mean_absolute_difference_in_changes_between_members_as_percent_of_their_mean_size": 2.6}, "PBEsol against r²SCAN": {"on_each_member's_sign": {"agree": 5, "disagree": 0}, "on_each_pair's_order": {"agree": 10, "disagree": 0}, "mean_difference": -0.468, "mean_absolute_difference_as_percent_of_the_mean_size": 10.9, "mean_absolute_difference_in_changes_between_members_as_percent_of_their_mean_size": 7.6}, "RPBE against r²SCAN": {"on_each_member's_sign": {"agree": 5, "disagree": 0}, "on_each_pair's_order": {"agree": 10, "disagree": 0}, "mean_difference": 0.13, "mean_absolute_difference_as_percent_of_the_mean_size": 6.0, "mean_absolute_difference_in_changes_between_members_as_percent_of_their_mean_size": 10.0}}}]}